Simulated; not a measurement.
{"material": "P3₁21 Se(10-10) on C2/m In₂Ge₂O₇(010)", "family": "junctions of semiconductors and insulators", "design": {"substrate": "In2Ge2O7", "film": "Se", "fit": 1}, "method": "One abrupt interface between two stoichiometric slabs in vacuum, at 0 K, with the film strained to the substrate. Indices are on the axes of each space group's standard setting. Each crystal was relaxed beforehand in r²SCAN+rVV10 in VASP. The learned potential PET-MAD ranked its faces and endings, and with D3 chose the arrangement, and but for magnetic metals and some other magnets set the film's thinning and inner displacements and each slab's far face, which DFT holds as they are. r²SCAN+rVV10 in our DFT code (PAW, 480 eV, dipole correction) relaxed up to 6 Å on each side of the interface, and the same atoms of each slab alone, for up to three pairs of endings. The values are those of the pair with the highest work of separation less the cost of its two cuts, which is the potential's less what the bare slabs gain in DFT. Band edges are those of the unstrained bulk crystals in HSE06, plus any spin–orbit shift from r²SCAN in VASP, lined up by the atoms' potentials in each slab's middle, and followed to the interface along any field there.", "check_against_measurements": {"summary": "The valence offsets were compared with published measurements on 103 pairs, whatever face was measured, and the conduction offsets on 40, many of them derived from measured gaps. They were 0.91 and 0.93 eV off (root mean square). Half of the valence offsets were within 0.38 eV, but 19 missed by over 1 eV, and the worst by 3.9 eV. Sorted afterwards, those with a face that is said to be made neutral by a partly filled plane, or with a warning of a field, did no better than predicting no change, and those with a gap of over 6 eV were about 1.2 eV off. The work and the dipole are unchecked. About a fifth of the library was added after this comparison: most of its magnets, ordered alloys and semimetals, every crystal of over 24 atoms, and those with Pr, Nd or a noble gas.", "properties": {"valence offset": {"bar": "missed, with a mean error in a change of 0.92 eV, against a bar of 0.35 and 1.76 for predicting no change", "least_change_taken_as_resolved": "0.95 eV"}, "conduction offset": {"bar": "missed, with a mean error in a change of 0.70 eV, against a bar of 0.35 and 1.42 for predicting no change", "least_change_taken_as_resolved": "0.95 eV"}}}, "warnings": ["Nothing tests how far the two crystals would react in time, or whether this interface could be grown. Other faces, endings or oxygen contents can give very different values."], "substrate": {"formula": "In2Ge2O7", "space_group": "C2/m", "lattice_lengths_A": [6.693, 8.808, 4.938], "face": "(010)", "cells_in_the_ending": 1, "outer_planes_before_relaxing": "InO₂, Ge₂O₃ at 1.7 Å", "on_the_relaxed_bare_face": "each element's outermost atom lies at a depth of 0.0 Å for O, 0.2 Å for In and 1.5 Å for Ge", "hse06_gap_eV": 3.88, "r2scan_rvv10_gap_without_spin_orbit_coupling_eV": 2.72, "spin_orbit_coupling_included": true, "bare_ionisation_energy_eV": 8.25, "bare_electron_affinity_eV": 4.38}, "film": {"formula": "Se", "space_group": "P3_121", "lattice_lengths_A": [4.312, 4.312, 5.031], "face": "(10-10)", "cells_in_the_ending": 1, "outer_planes_before_relaxing": "Se, Se at 0.9 Å, Se at 1.7 Å", "note": "The lattice lengths are the unstrained crystal's, and the bare levels the strained film's.", "hse06_gap_eV": 1.57, "r2scan_rvv10_gap_without_spin_orbit_coupling_eV": 1.09, "spin_orbit_coupling_included": true, "bare_ionisation_energy_eV": 5.26, "bare_electron_affinity_eV": 3.69}, "fit": "3 cells of Se(10-10) on 2 of In₂Ge₂O₇(010), with [1-21-3] along [100], in 64.6 Å² and 164 atoms; the film is strained by +1.7% and −2.4% in the plane and +1.2% along its normal", "values": {"valence_offset_eV": 2.03, "conduction_offset_eV": -0.27, "work_of_separation_J_per_m2": 0.58, "shortest_distance_across_A": 2.54, "interface_dipole_eV": -0.96, "alignment": "straddling (type I), with the lower conduction edge in Se and the higher valence edge in Se"}, "standard_errors": {}, "definitions": {"valence_offset_eV": "The film's valence edge less the substrate's.", "conduction_offset_eV": "The film's conduction edge less the substrate's.", "work_of_separation_J_per_m2": "The energy to part the interface into two relaxed slabs, with the film still strained.", "shortest_distance_across_A": "The shortest distance between an atom of the substrate and one of the film.", "interface_dipole_eV": "How far joining raises the film's levels against the substrate's, from where a common vacuum level puts them."}, "search": ["the learned potential PET-MAD, with D3's dispersion, relaxed 32 placings, and has a work of separation of 0.56 J/m² for this one", "In₂Ge₂O₇ ends, before relaxing and in one cell of its face, in InO₂, Ge₂O₃ at 1.7 Å", "Se ends, before relaxing and in one cell of its face, in Se, Se at 0.9 Å, Se at 1.7 Å", "Se is chiral, and the search may have laid it in either hand"], "other_endings": [], "bonding": "shortest distance across 2.54 Å (Se–O, the film's atom first); contacts within 1.17 times their covalent radii and 0.7 Å of both atoms' shortest: Se–In 3.1 per nm² at 2.72–2.81 Å", "structure": {"cell_A": [[-1.428, 6.539, 0.0], [-9.877, 0.0, 0.0], [0.0, 0.0, 57.6]], "symbols": "In O O Ge Ge O O O O O In In O O Ge Ge O O O O O In In O O Ge Ge O O O O O In In O O Ge Ge O O O O O In In O O Ge Ge O O O O O In In O O Ge Ge O O O O O In In O O Ge Ge O O O O O In In O O Ge Ge O O O O O In In O O Ge Ge O O O O O In In O O Ge Ge O O O O O In Se Se Se Se Se Se Se Se Se Se Se Se Se Se Se Se Se Se Se Se Se Se Se Se Se Se Se Se Se Se Se Se Se Se Se Se Se Se Se Se Se Se Se Se Se Se Se Se Se Se Se Se Se Se", "substrate_atoms": 110, "positions_from_the_learned_potential_A": [[-0.71, 3.27, 7.17], [-4.23, 1.85, 6.96], [-2.14, 4.69, 6.96], [-3.05, 5.06, 8.43], [-3.32, 1.48, 8.43], [-2.47, 0.0, 8.04], [-4.43, 4.0, 8.73], [-1.94, 2.54, 8.72], [-2.09, 5.07, 9.91], [-4.27, 1.47, 9.91], [-0.71, 3.27, 10.33], [-0.0, 0.0, 11.27], [-4.98, 4.84, 11.55], [-1.39, 1.7, 11.55], [-2.39, 1.73, 12.99], [-3.97, 4.81, 12.99], [-3.18, 3.27, 12.99], [-3.72, 0.59, 12.99], [-2.64, 5.95, 12.99], [-1.42, 1.7, 14.45], [-4.95, 4.84, 14.45], [-0.0, -0.0, 14.69], [-0.71, 3.27, 15.69], [-4.23, 1.57, 15.93], [-2.13, 4.97, 15.93], [-3.11, 5.0, 17.39], [-3.26, 1.54, 17.39], [-2.47, -0.0, 17.39], [-4.44, 3.86, 17.39], [-1.93, 2.68, 17.39], [-2.13, 4.97, 18.86], [-4.23, 1.57, 18.86], [-0.71, 3.27, 19.1], [0.0, 0.0, 20.09], [-4.95, 4.84, 20.33], [-1.42, 1.7, 20.33], [-2.39, 1.73, 21.8], [-3.97, 4.81, 21.8], [-3.18, 3.27, 21.8], [-3.72, 0.59, 21.8], [-2.64, 5.95, 21.8], [-1.39, 1.69, 23.24], [-4.98, 4.84, 23.24], [-1.43, 6.52, 23.5], [-10.57, 3.25, 24.46], [-4.26, 1.58, 24.76], [-2.13, 4.98, 24.78], [-3.11, 5.05, 26.24], [-3.31, 1.54, 26.24], [-4.13, 6.44, 26.27], [-4.38, 3.82, 26.14], [-1.85, 2.51, 26.13], [-2.18, 4.87, 27.7], [-4.17, 1.69, 27.79], [-10.57, 3.41, 27.66], [-5.65, 3.27, 7.17], [-9.16, 1.85, 6.96], [-7.08, 4.69, 6.96], [-7.99, 5.06, 8.43], [-8.25, 1.48, 8.43], [-7.41, 0.0, 8.04], [-9.36, 4.0, 8.73], [-6.88, 2.54, 8.72], [-7.03, 5.07, 9.91], [-9.21, 1.47, 9.91], [-5.65, 3.27, 10.33], [-4.94, 0.0, 11.27], [-9.92, 4.84, 11.55], [-6.33, 1.7, 11.55], [-7.33, 1.73, 12.99], [-8.91, 4.81, 12.99], [-8.12, 3.27, 12.99], [-8.66, 0.59, 12.99], [-7.58, 5.95, 12.99], [-6.36, 1.7, 14.45], [-9.88, 4.84, 14.45], [-6.37, 6.54, 14.69], [-5.65, 3.27, 15.69], [-9.17, 1.57, 15.93], [-7.07, 4.97, 15.93], [-8.04, 5.0, 17.39], [-8.2, 1.54, 17.39], [-8.84, 6.54, 17.39], [-9.38, 3.86, 17.39], [-6.87, 2.68, 17.39], [-7.07, 4.97, 18.86], [-9.17, 1.57, 18.86], [-5.65, 3.27, 19.1], [-6.37, 6.54, 20.09], [-9.88, 4.84, 20.33], [-6.36, 1.7, 20.33], [-7.33, 1.73, 21.8], [-8.91, 4.81, 21.8], [-8.12, 3.27, 21.8], [-8.66, 0.59, 21.8], [-7.58, 5.95, 21.8], [-6.36, 1.7, 23.25], [-9.89, 4.84, 23.25], [-4.93, 0.02, 23.51], [-5.67, 3.29, 24.48], [-9.18, 1.46, 24.84], [-7.03, 5.09, 24.87], [-7.96, 5.08, 26.36], [-8.25, 1.48, 26.33], [-7.39, 0.01, 26.79], [-9.35, 4.03, 26.07], [-6.86, 2.54, 26.11], [-7.03, 4.72, 27.8], [-9.2, 1.84, 27.76], [-5.65, 3.16, 27.74], [-2.91, 6.42, 50.64], [-9.29, 0.66, 49.86], [-9.74, 2.78, 48.92], [-10.73, 5.36, 46.72], [-1.13, 1.75, 45.85], [-7.71, 1.73, 45.0], [-2.73, 6.45, 42.96], [-9.12, 0.66, 42.07], [-9.6, 2.82, 41.22], [-10.72, 5.36, 39.18], [-1.13, 1.75, 38.29], [-7.71, 1.73, 37.44], [-2.73, 6.45, 35.4], [-9.06, 0.62, 34.59], [-9.51, 2.76, 33.68], [-10.22, 5.32, 31.7], [-0.95, 1.45, 30.89], [-7.59, 1.68, 29.82], [-5.25, 2.06, 50.64], [-3.18, 2.83, 49.86], [-3.63, 4.96, 48.92], [-3.2, 1.0, 46.72], [-4.9, 3.93, 45.85], [-1.6, 3.91, 45.0], [-5.07, 2.09, 42.96], [-3.01, 2.84, 42.07], [-3.49, 5.0, 41.22], [-3.18, 1.0, 39.18], [-4.9, 3.93, 38.29], [-1.6, 3.91, 37.44], [-5.07, 2.09, 35.4], [-2.98, 2.8, 34.51], [-3.4, 4.96, 33.67], [-3.2, 0.91, 31.33], [-4.88, 4.1, 30.28], [-1.4, 3.71, 30.27], [-9.02, 4.24, 50.64], [-6.95, 5.01, 49.86], [-5.97, 0.6, 48.92], [-6.97, 3.18, 46.72], [-8.67, 6.1, 45.85], [-5.37, 6.09, 45.0], [-8.84, 4.27, 42.96], [-6.78, 5.01, 42.07], [-5.83, 0.64, 41.22], [-6.95, 3.18, 39.18], [-8.67, 6.1, 38.29], [-5.37, 6.09, 37.44], [-8.84, 4.27, 35.4], [-6.76, 5.02, 34.53], [-5.81, 0.63, 33.69], [-6.77, 3.22, 31.46], [-8.28, 6.06, 30.55], [-5.38, 6.3, 29.41]], "relaxed_positions_A": [[-0.71, 3.27, 7.17], [-4.23, 1.85, 6.96], [-2.14, 4.69, 6.96], [-3.05, 5.06, 8.43], [-3.32, 1.48, 8.43], [-2.47, 0.0, 8.04], [-4.43, 4.0, 8.73], [-1.94, 2.54, 8.72], [-2.09, 5.07, 9.91], [-4.27, 1.47, 9.91], [-0.71, 3.27, 10.33], [-0.0, 0.0, 11.27], [-4.98, 4.84, 11.55], [-1.39, 1.7, 11.55], [-2.39, 1.73, 12.99], [-3.97, 4.81, 12.99], [-3.18, 3.27, 12.99], [-3.72, 0.59, 12.99], [-2.64, 5.95, 12.99], [-1.42, 1.7, 14.45], [-4.95, 4.84, 14.45], [0.0, 0.0, 14.69], [-0.71, 3.27, 15.69], [-4.23, 1.57, 15.93], [-2.13, 4.97, 15.93], [-3.11, 5.0, 17.39], [-3.26, 1.54, 17.39], [-2.47, 0.0, 17.39], [-4.44, 3.86, 17.39], [-1.93, 2.68, 17.39], [-2.13, 4.97, 18.86], [-4.23, 1.57, 18.86], [-0.71, 3.27, 19.1], [0.0, 0.0, 20.09], [-4.95, 4.84, 20.33], [-1.42, 1.7, 20.33], [-2.39, 1.73, 21.8], [-3.97, 4.81, 21.8], [-3.18, 3.27, 21.8], [-3.72, 0.59, 21.8], [-2.64, 5.95, 21.8], [-1.39, 1.69, 23.24], [-4.98, 4.84, 23.24], [-1.43, 6.52, 23.51], [-10.58, 3.25, 24.46], [-4.24, 1.59, 24.76], [-2.15, 4.97, 24.76], [-3.12, 5.05, 26.24], [-3.31, 1.54, 26.25], [-4.14, 6.44, 26.25], [-4.4, 3.83, 26.16], [-1.85, 2.51, 26.13], [-2.16, 4.88, 27.69], [-4.17, 1.69, 27.78], [-10.57, 3.4, 27.66], [-5.65, 3.27, 7.17], [-9.16, 1.85, 6.96], [-7.08, 4.69, 6.96], [-7.99, 5.06, 8.43], [-8.25, 1.48, 8.43], [-7.41, 0.0, 8.04], [-9.36, 4.0, 8.73], [-6.88, 2.54, 8.72], [-7.03, 5.07, 9.91], [-9.21, 1.47, 9.91], [-5.65, 3.27, 10.33], [-4.94, 0.0, 11.27], [-9.92, 4.84, 11.55], [-6.33, 1.7, 11.55], [-7.33, 1.73, 12.99], [-8.91, 4.81, 12.99], [-8.12, 3.27, 12.99], [-8.66, 0.59, 12.99], [-7.58, 5.95, 12.99], [-6.36, 1.7, 14.45], [-9.88, 4.84, 14.45], [-6.37, 6.54, 14.69], [-5.65, 3.27, 15.69], [-9.17, 1.57, 15.93], [-7.07, 4.97, 15.93], [-8.04, 5.0, 17.39], [-8.2, 1.54, 17.39], [-8.84, 6.54, 17.39], [-9.38, 3.86, 17.39], [-6.87, 2.68, 17.39], [-7.07, 4.97, 18.86], [-9.17, 1.57, 18.86], [-5.65, 3.27, 19.1], [-6.37, 6.54, 20.09], [-9.88, 4.84, 20.33], [-6.36, 1.7, 20.33], [-7.33, 1.73, 21.8], [-8.91, 4.81, 21.8], [-8.12, 3.27, 21.8], [-8.66, 0.59, 21.8], [-7.58, 5.95, 21.8], [-6.35, 1.71, 23.25], [-9.9, 4.83, 23.24], [-4.93, 0.02, 23.51], [-5.67, 3.29, 24.48], [-9.17, 1.46, 24.83], [-7.04, 5.09, 24.86], [-7.97, 5.08, 26.35], [-8.24, 1.47, 26.32], [-7.39, 0.01, 26.78], [-9.36, 4.02, 26.06], [-6.86, 2.54, 26.11], [-7.06, 4.71, 27.8], [-9.2, 1.83, 27.75], [-5.66, 3.16, 27.75], [-2.9, 6.42, 50.61], [-9.28, 0.65, 49.83], [-9.73, 2.77, 48.89], [-10.72, 5.35, 46.69], [-1.12, 1.74, 45.82], [-7.7, 1.72, 44.97], [-2.71, 6.44, 42.93], [-9.11, 0.65, 42.04], [-9.59, 2.81, 41.19], [-10.71, 5.35, 39.15], [-1.12, 1.74, 38.26], [-7.7, 1.72, 37.41], [-2.71, 6.44, 35.37], [-9.04, 0.61, 34.56], [-9.5, 2.75, 33.65], [-10.24, 5.31, 31.7], [-0.95, 1.45, 30.9], [-7.62, 1.73, 29.82], [-5.24, 2.06, 50.61], [-3.17, 2.83, 49.83], [-3.62, 4.95, 48.89], [-3.19, 0.99, 46.69], [-4.89, 3.92, 45.82], [-1.59, 3.9, 44.97], [-5.05, 2.08, 42.93], [-3.0, 2.83, 42.04], [-3.48, 4.99, 41.19], [-3.17, 0.99, 39.15], [-4.89, 3.92, 38.26], [-1.59, 3.9, 37.41], [-5.05, 2.08, 35.37], [-2.94, 2.79, 34.49], [-3.4, 4.95, 33.63], [-3.2, 0.92, 31.39], [-4.86, 4.1, 30.28], [-1.42, 3.71, 30.26], [-9.01, 4.24, 50.61], [-6.94, 5.01, 49.83], [-5.96, 0.59, 48.89], [-6.95, 3.17, 46.69], [-8.65, 6.1, 45.82], [-5.36, 6.08, 44.97], [-8.82, 4.26, 42.93], [-6.77, 5.01, 42.04], [-5.82, 0.63, 41.19], [-6.94, 3.17, 39.15], [-8.65, 6.1, 38.26], [-5.36, 6.08, 37.41], [-8.82, 4.26, 35.37], [-6.74, 5.02, 34.52], [-5.81, 0.64, 33.65], [-6.75, 3.23, 31.47], [-8.33, 6.08, 30.54], [-5.36, 6.32, 29.43]], "largest_force_eV_per_A": 0.061}, "run_times": ["structure search with the learned potential PET-MAD and D3 (164 atoms): 364 s on 16 vCPUs (Intel Xeon).", "r²SCAN+rVV10 potentials and edges of a bulk crystal in our DFT code, 2 runs (3 to 11 atoms): 6 to 14 s each on 16 vCPUs (AMD EPYC, Intel Xeon).", "HSE06 band edges of a bulk crystal in our DFT code, 2 runs (3 to 11 atoms): 12 to 14 s each on 16 vCPUs (AMD EPYC, Intel Xeon).", "r²SCAN+rVV10 relaxation of a slab in our DFT code, 3 runs (54 to 164 atoms): 77 to 1,011 s each on 16 vCPUs (Intel Xeon).", "r²SCAN+rVV10 single point of a slab in our DFT code, 3 runs (54 to 164 atoms): 52 to 296 s each on 16 vCPUs (Intel Xeon)."]}